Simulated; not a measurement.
{"formula": "La4RuIn12", "space_group": "Im-3m", "property": "plasma frequency and Fermi velocity", "method": {"name": "r²SCAN", "program": "The DFT code and BoltzTraP2 26.3.1", "known_error": "In our tests on 28 metals, its plasma frequencies missed the measured ones by 13% in the median and were mostly too high, most of all in the magnets Fe and FeSn, at 1.7 and 2.6 times the measured."}, "notes": ["BoltzTraP2 interpolated the bands from 328 irreducible k-points. The sums over the Fermi surface are at 300 K, without spin–orbit coupling. The plasma frequency is Drude's, unscreened. All electrons are taken to have one mean free path λ, which isn't calculated. Correlations that make electrons heavier are left out."], "structure": {"cell": {"a": 9.578}, "sites": [["La", "8c", 0.25, 0.25, 0.25], ["Ru", "2a", 0, 0, 0], ["In", "12d", 0.25, 0, 0.5], ["In", "12e", 0.2795, 0, 0]], "relaxed_in": "r²SCAN", "starting_structure": "a guess, made by putting other elements into another crystal's structure, and relaxing or resizing it with learned potentials"}, "values": {"plasma_frequency_eV": 3.16, "rms_fermi_velocity_1e5_m_per_s": 4.09, "resistivity_times_mean_free_path_1e-16_ohm_m2": 22.9}, "ground_state": {"method": "r²SCAN", "program": "dft", "energy_above_hull_meV_per_atom": 0, "magnetic_order": "none"}, "notes_on_the_results": {"notes": ["On their own k-mesh, these sums have 0.59 states per eV and atom at the Fermi level."]}, "run_times": {"this_property": ["r²SCAN single point with band energies (17 atoms, 5×5×5 k-mesh, bands at 16 k-points): 22 s on 4 vCPUs (AMD EPYC).", "r²SCAN single point with band energies, 8 runs (17 atoms, 5×5×5 k-mesh): from 10 s (bands at 56 k-points) to 59 s (bands at 320 k-points) on 16 vCPUs (AMD EPYC), summing to 5.0 min.", "BoltzTraP2, band interpolation and Boltzmann transport, 5 runs (17 atoms): from 4 s (7 bands, 16 irreducible k-points) to 7 s (7 bands, 328 irreducible k-points) on 4 vCPUs (AMD EPYC), summing to 26 s.", "Together these used 83 vCPU-minutes."]}}